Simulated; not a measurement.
{"material": "P2₁3 RuSi(100) on P-3m1 SrMg₂Bi₂(10-11)", "family": "junctions of semiconductors and insulators", "design": {"substrate": "SrMg2Bi2", "film": "RuSi", "fit": 1}, "method": "One abrupt interface between two stoichiometric slabs in vacuum, at 0 K, with the film strained to the substrate. Indices are on the axes of each space group's standard setting. Each crystal was relaxed beforehand in r²SCAN+rVV10 in VASP. The learned potential PET-MAD ranked its faces and endings, and with D3 chose the arrangement, and but for magnetic metals and some other magnets set the film's thinning and inner displacements and each slab's far face, which DFT holds as they are. r²SCAN+rVV10 in our DFT code (PAW, 480 eV, dipole correction) relaxed up to 6 Å on each side of the interface, and the same atoms of each slab alone, for up to three pairs of endings. The values are those of the pair with the highest work of separation less the cost of its two cuts, which is the potential's less what the bare slabs gain in DFT. Band edges are those of the unstrained bulk crystals in HSE06, plus any spin–orbit shift, lined up by the atoms' potentials in each slab's middle, and followed to the interface along any field there. The spin–orbit shifts of SrMg₂Bi₂ and RuSi are HSE06's own, on that build. They're how far the whole zone's edges move, against the mean potential, when the coupling is turned on.", "check_against_measurements": {"summary": "The valence offsets were compared with published measurements on 103 pairs, whatever face was measured, and the conduction offsets on 40, many of them derived from measured gaps. They were 0.91 and 0.93 eV off (root mean square). Half of the valence offsets were within 0.38 eV, but 19 missed by over 1 eV, and the worst by 3.9 eV. Sorted afterwards, those with a face that is said to be made neutral by a partly filled plane, or with a warning of a field, did no better than predicting no change, and those with a gap of over 6 eV were about 1.2 eV off. The work and the dipole are unchecked. About a fifth of the library was added after this comparison: most of its magnets, ordered alloys and semimetals, every crystal of over 24 atoms, and those with Pr, Nd or a noble gas.", "properties": {"valence offset": {"bar": "missed, with a mean error in a change of 0.92 eV, against a bar of 0.35 and 1.76 for predicting no change", "least_change_taken_as_resolved": "0.95 eV"}, "conduction offset": {"bar": "missed, with a mean error in a change of 0.70 eV, against a bar of 0.35 and 1.42 for predicting no change", "least_change_taken_as_resolved": "0.95 eV"}}}, "warnings": ["Nothing tests how far the two crystals would react in time, or whether this interface could be grown. Other faces, endings or oxygen contents can give very different values."], "caution": "Some of these results are doubtful; see the notes after them.", "substrate": {"formula": "SrMg2Bi2", "space_group": "P-3m1", "lattice_lengths_A": [4.796, 4.796, 7.939], "face": "(10-11)", "cells_in_the_ending": 1, "outer_planes_before_relaxing": "Mg, SrBi at 0.9 Å, Bi at 1.4 Å, Mg at 2.1 Å", "on_the_relaxed_bare_face": "each element's outermost atom lies at a depth of 0.0 Å for Mg, 0.3 Å for Bi and 0.8 Å for Sr", "hse06_gap_eV": 0.48, "r2scan_rvv10_gap_without_spin_orbit_coupling_eV": 1.14, "spin_orbit_coupling_included": true, "bare_ionisation_energy_eV": 3.31, "bare_electron_affinity_eV": 2.83}, "film": {"formula": "RuSi", "space_group": "P2_13", "lattice_lengths_A": [4.701, 4.701, 4.701], "face": "(100)", "cells_in_the_ending": 1, "outer_planes_before_relaxing": "RuSi, RuSi at 1.1 Å, RuSi at 2.4 Å", "on_the_relaxed_bare_face": "each element's outermost atom lies at a depth of 0.0 Å for Ru and 0.0 Å for Si", "note": "The lattice lengths are the unstrained crystal's, and the bare levels the strained film's.", "hse06_gap_eV": 0.64, "r2scan_rvv10_gap_without_spin_orbit_coupling_eV": 0.3, "spin_orbit_coupling_included": true, "bare_ionisation_energy_eV": 4.8, "bare_electron_affinity_eV": 4.16}, "fit": "4 cells of RuSi(100) on 2 of SrMg₂Bi₂(10-11), with [010] along [1-210], in 85.9 Å² and 220 atoms; the film is strained by +2.0% and −4.7% in the plane and +1.9% along its normal", "values": {"valence_offset_eV": -0.58, "conduction_offset_eV": -0.42, "work_of_separation_J_per_m2": 1.72, "shortest_distance_across_A": 2.68, "interface_dipole_eV": 0.91, "alignment": "staggered (type II), with the lower conduction edge in RuSi and the higher valence edge in SrMg₂Bi₂"}, "standard_errors": {}, "definitions": {"valence_offset_eV": "The film's valence edge less the substrate's.", "conduction_offset_eV": "The film's conduction edge less the substrate's.", "work_of_separation_J_per_m2": "The energy to part the interface into two relaxed slabs, with the film still strained.", "shortest_distance_across_A": "The shortest distance between an atom of the substrate and one of the film.", "interface_dipole_eV": "How far joining raises the film's levels against the substrate's, from where a common vacuum level puts them."}, "search": ["the learned potential PET-MAD, with D3's dispersion, relaxed 32 placings, and has a work of separation of 1.84 J/m² for this one", "SrMg₂Bi₂ ends, before relaxing and in one cell of its face, in Mg, SrBi at 0.9 Å, Bi at 1.4 Å, Mg at 2.1 Å", "RuSi ends, before relaxing and in one cell of its face, in RuSi, RuSi at 1.1 Å, RuSi at 2.4 Å", "RuSi is chiral, and the search may have laid it in either hand"], "other_endings": [], "bonding": "shortest distance across 2.68 Å (Ru–Mg, the film's atom first); contacts within 1.17 times their covalent radii and 0.7 Å of both atoms' shortest: Ru–Mg 4.7 per nm² at 2.68–2.86 Å, Ru–Bi 4.7 per nm² at 2.77–2.93 Å, Si–Mg 1.2 per nm² at 2.95 Å, Si–Sr 4.7 per nm² at 3.19–3.53 Å, Ru–Sr 4.7 per nm² at 3.44–3.60 Å", "structure": {"cell_A": [[4.796, 0.0, 0.0], [0.0, 17.92, 0.0], [0.0, 0.0, 57.6]], "symbols": "Mg Bi Sr Bi Mg Mg Bi Sr Bi Mg Mg Bi Sr Bi Mg Mg Bi Sr Bi Mg Mg Bi Sr Bi Mg Mg Bi Sr Bi Mg Mg Bi Sr Bi Mg Mg Bi Sr Bi Mg Mg Bi Sr Bi Mg Mg Bi Sr Bi Mg Mg Bi Sr Bi Mg Mg Bi Sr Bi Mg Ru Si Si Ru Ru Si Si Ru Ru Si Si Ru Ru Si Si Ru Ru Si Si Ru Ru Si Si Ru Ru Si Si Ru Ru Si Si Ru Ru Si Si Ru Ru Si Si Ru Ru Si Si Ru Ru Si Si Ru Ru Si Si Ru Ru Si Si Ru Ru Si Si Ru Ru Si Si Ru Ru Si Si Ru Ru Si Si Ru Ru Si Si Ru Ru Si Si Ru Ru Si Si Ru Ru Si Si Ru Ru Si Si Ru Ru Si Si Ru Ru Si Si Ru Ru Si Si Ru Ru Si Si Ru Ru Si Si Ru Ru Si Si Ru Ru Si Si Ru Ru Si Si Ru Ru Si Si Ru Ru Si Si Ru Ru Si Si Ru Ru Si Si Ru Ru Si Si Ru Ru Si Si Ru Ru Si Si Ru Ru Si Si Ru Ru Si Si Ru", "substrate_atoms": 60, "positions_from_the_learned_potential_A": [[2.39, 4.41, 6.8], [4.79, 5.91, 7.09], [2.39, 8.33, 7.52], [2.39, 1.74, 7.68], [4.79, 3.17, 8.56], [0.0, 6.27, 10.02], [2.4, 7.78, 10.86], [2.4, 1.26, 11.16], [4.8, 3.68, 11.45], [2.4, 5.18, 12.23], [2.4, 8.22, 13.76], [2.4, 0.76, 14.54], [0.0, 3.18, 14.84], [2.4, 5.61, 15.13], [0.0, 7.1, 15.91], [2.4, 1.19, 17.44], [0.0, 2.68, 18.22], [2.4, 5.11, 18.52], [4.8, 7.54, 18.81], [0.0, 0.07, 19.59], [4.8, 3.12, 21.12], [2.4, 4.61, 21.9], [0.04, 7.03, 22.21], [4.74, 0.47, 22.51], [2.32, 1.95, 23.19], [2.49, 5.18, 24.82], [0.18, 6.68, 25.59], [4.78, 0.02, 26.18], [2.32, 2.54, 26.0], [4.7, 4.11, 26.91], [4.79, 13.37, 6.8], [2.39, 14.87, 7.09], [4.79, 17.29, 7.52], [4.79, 10.7, 7.68], [2.39, 12.13, 8.56], [2.4, 15.23, 10.02], [4.79, 16.74, 10.86], [0.0, 10.22, 11.16], [2.4, 12.64, 11.45], [0.0, 14.14, 12.23], [4.8, 17.18, 13.76], [0.0, 9.72, 14.54], [2.4, 12.14, 14.84], [4.8, 14.57, 15.13], [2.4, 16.06, 15.91], [4.8, 10.15, 17.44], [2.4, 11.64, 18.22], [-0.0, 14.07, 18.52], [2.4, 16.5, 18.81], [2.4, 9.03, 19.59], [2.4, 12.08, 21.12], [0.0, 13.57, 21.9], [2.36, 16.0, 22.23], [2.45, 9.41, 22.48], [0.06, 10.88, 23.07], [4.77, 14.14, 24.81], [2.32, 15.63, 25.64], [2.52, 8.96, 26.15], [0.08, 11.47, 25.83], [2.46, 12.95, 26.84], [2.14, 0.16, 50.8], [4.54, 17.34, 50.77], [2.06, 15.86, 49.95], [4.56, 1.63, 49.89], [3.49, 17.24, 48.53], [1.22, 0.25, 48.53], [3.65, 1.64, 47.62], [1.07, 16.02, 47.52], [2.22, 0.36, 46.22], [4.45, 17.32, 46.08], [2.04, 15.95, 45.28], [4.63, 1.55, 45.12], [3.44, 17.23, 43.84], [1.23, 0.26, 43.69], [3.63, 1.64, 42.88], [1.04, 16.03, 42.73], [2.23, 0.36, 41.44], [4.44, 17.32, 41.29], [2.04, 15.95, 40.48], [4.63, 1.55, 40.33], [3.44, 17.23, 39.05], [1.23, 0.26, 38.9], [3.63, 1.64, 38.08], [1.04, 16.03, 37.94], [2.23, 0.36, 36.65], [4.44, 17.32, 36.5], [2.04, 15.95, 35.69], [4.63, 1.55, 35.54], [3.44, 17.23, 34.26], [1.23, 0.26, 34.1], [3.64, 1.64, 33.29], [1.07, 16.03, 33.15], [2.27, 0.33, 31.83], [4.49, 17.32, 31.75], [2.17, 15.92, 30.87], [4.67, 1.55, 30.85], [3.72, 17.26, 29.48], [1.41, 0.12, 29.34], [3.57, 1.62, 28.66], [1.51, 15.62, 28.54], [2.14, 13.6, 50.8], [4.54, 12.86, 50.77], [2.06, 11.38, 49.95], [4.56, 15.07, 49.89], [3.49, 12.76, 48.53], [1.22, 13.69, 48.53], [3.65, 15.08, 47.62], [1.07, 11.54, 47.52], [2.22, 13.8, 46.22], [4.45, 12.84, 46.08], [2.04, 11.47, 45.28], [4.63, 14.99, 45.12], [3.44, 12.75, 43.84], [1.23, 13.7, 43.69], [3.63, 15.08, 42.88], [1.04, 11.55, 42.73], [2.23, 13.8, 41.44], [4.44, 12.84, 41.29], [2.04, 11.47, 40.48], [4.63, 14.99, 40.33], [3.44, 12.75, 39.05], [1.23, 13.7, 38.9], [3.63, 15.08, 38.08], [1.04, 11.55, 37.94], [2.23, 13.8, 36.65], [4.44, 12.84, 36.5], [2.04, 11.47, 35.69], [4.63, 14.99, 35.54], [3.44, 12.75, 34.26], [1.23, 13.7, 34.1], [3.64, 15.08, 33.31], [1.02, 11.55, 33.17], [2.2, 13.79, 31.9], [4.36, 12.82, 31.78], [1.94, 11.47, 30.9], [4.63, 14.96, 30.86], [3.25, 12.95, 29.45], [0.9, 13.48, 29.37], [3.95, 15.12, 28.47], [0.88, 11.34, 28.44], [2.14, 9.12, 50.8], [4.54, 8.38, 50.77], [2.06, 6.9, 49.95], [4.56, 10.59, 49.89], [3.49, 8.28, 48.53], [1.22, 9.21, 48.53], [3.65, 10.6, 47.62], [1.07, 7.06, 47.52], [2.22, 9.32, 46.22], [4.45, 8.36, 46.08], [2.04, 6.99, 45.28], [4.63, 10.51, 45.12], [3.44, 8.27, 43.84], [1.23, 9.22, 43.69], [3.63, 10.6, 42.88], [1.04, 7.07, 42.73], [2.23, 9.32, 41.44], [4.44, 8.36, 41.29], [2.04, 6.99, 40.48], [4.63, 10.51, 40.33], [3.44, 8.27, 39.05], [1.23, 9.22, 38.9], [3.63, 10.6, 38.08], [1.04, 7.07, 37.94], [2.23, 9.32, 36.65], [4.44, 8.36, 36.5], [2.04, 6.99, 35.69], [4.63, 10.51, 35.54], [3.44, 8.27, 34.26], [1.23, 9.22, 34.1], [3.59, 10.59, 33.3], [1.03, 7.08, 33.15], [2.15, 9.31, 31.86], [4.38, 8.37, 31.74], [1.99, 7.0, 30.86], [4.48, 10.57, 30.83], [3.38, 8.35, 29.48], [1.06, 9.1, 29.31], [3.25, 10.64, 28.7], [0.93, 6.87, 28.37], [2.14, 4.64, 50.8], [4.54, 3.9, 50.77], [2.06, 2.42, 49.95], [4.56, 6.11, 49.89], [3.49, 3.8, 48.53], [1.22, 4.73, 48.53], [3.65, 6.12, 47.62], [1.07, 2.58, 47.52], [2.22, 4.84, 46.22], [4.45, 3.88, 46.08], [2.04, 2.51, 45.28], [4.63, 6.03, 45.12], [3.44, 3.79, 43.84], [1.23, 4.74, 43.69], [3.63, 6.12, 42.88], [1.04, 2.59, 42.73], [2.23, 4.84, 41.44], [4.44, 3.88, 41.29], [2.04, 2.51, 40.48], [4.63, 6.03, 40.33], [3.44, 3.79, 39.05], [1.23, 4.74, 38.9], [3.63, 6.12, 38.08], [1.04, 2.59, 37.94], [2.23, 4.84, 36.65], [4.44, 3.88, 36.5], [2.04, 2.51, 35.69], [4.63, 6.03, 35.54], [3.44, 3.79, 34.26], [1.23, 4.74, 34.1], [3.61, 6.12, 33.29], [1.08, 2.59, 33.16], [2.21, 4.84, 31.86], [4.44, 3.89, 31.76], [2.1, 2.51, 30.88], [4.58, 6.07, 30.81], [3.56, 3.86, 29.51], [1.27, 4.7, 29.38], [3.32, 6.13, 28.58], [1.18, 2.41, 28.57]], "relaxed_positions_A": [[2.39, 4.41, 6.8], [4.79, 5.91, 7.09], [2.39, 8.33, 7.52], [2.39, 1.74, 7.68], [4.79, 3.17, 8.56], [0.0, 6.27, 10.02], [2.4, 7.78, 10.86], [2.4, 1.26, 11.16], [4.8, 3.68, 11.45], [2.4, 5.18, 12.23], [2.4, 8.22, 13.76], [2.4, 0.76, 14.54], [0.0, 3.18, 14.84], [2.4, 5.61, 15.13], [0.0, 7.1, 15.91], [2.4, 1.19, 17.44], [0.0, 2.68, 18.22], [2.4, 5.11, 18.52], [4.8, 7.54, 18.81], [0.0, 0.07, 19.59], [4.8, 3.12, 21.12], [2.4, 4.61, 21.9], [0.04, 7.04, 22.19], [4.72, 0.46, 22.51], [2.31, 1.94, 23.16], [2.47, 5.18, 24.79], [0.16, 6.67, 25.64], [4.67, -0.01, 26.14], [2.21, 2.51, 25.98], [4.56, 4.05, 26.92], [4.79, 13.37, 6.8], [2.39, 14.87, 7.09], [4.79, 17.29, 7.52], [4.79, 10.7, 7.68], [2.39, 12.13, 8.56], [2.4, 15.23, 10.02], [4.79, 16.74, 10.86], [0.0, 10.22, 11.16], [2.4, 12.64, 11.45], [0.0, 14.14, 12.23], [4.8, 17.18, 13.76], [0.0, 9.72, 14.54], [2.4, 12.14, 14.84], [4.8, 14.57, 15.13], [2.4, 16.06, 15.91], [4.8, 10.15, 17.44], [2.4, 11.64, 18.22], [0.0, 14.07, 18.52], [2.4, 16.5, 18.81], [2.4, 9.03, 19.59], [2.4, 12.08, 21.12], [0.0, 13.57, 21.9], [2.35, 16.0, 22.2], [2.46, 9.41, 22.49], [0.08, 10.88, 23.08], [4.72, 14.12, 24.79], [2.24, 15.59, 25.68], [2.51, 8.96, 26.14], [0.09, 11.44, 25.86], [2.53, 12.88, 26.86], [2.15, 0.16, 50.86], [4.56, 17.34, 50.83], [2.07, 15.86, 50.0], [4.57, 1.63, 49.94], [3.51, 17.24, 48.58], [1.24, 0.25, 48.58], [3.67, 1.64, 47.67], [1.08, 16.02, 47.57], [2.24, 0.36, 46.28], [4.46, 17.32, 46.14], [2.06, 15.95, 45.33], [4.65, 1.55, 45.18], [3.45, 17.23, 43.89], [1.24, 0.27, 43.74], [3.64, 1.64, 42.93], [1.05, 16.03, 42.78], [2.25, 0.36, 41.5], [4.46, 17.32, 41.35], [2.06, 15.95, 40.53], [4.65, 1.55, 40.38], [3.45, 17.23, 39.1], [1.24, 0.27, 38.95], [3.64, 1.64, 38.14], [1.05, 16.03, 37.99], [2.25, 0.36, 36.7], [4.46, 17.32, 36.55], [2.06, 15.95, 35.74], [4.65, 1.55, 35.59], [3.45, 17.23, 34.31], [1.24, 0.27, 34.16], [3.65, 1.65, 33.32], [1.07, 16.04, 33.21], [2.26, 0.33, 31.91], [4.47, 17.31, 31.79], [2.14, 15.9, 30.86], [4.65, 1.54, 30.9], [3.6, 17.3, 29.53], [1.31, 0.17, 29.37], [3.54, 1.68, 28.68], [1.36, 15.8, 28.47], [2.15, 13.6, 50.86], [4.56, 12.86, 50.83], [2.07, 11.38, 50.0], [4.57, 15.07, 49.94], [3.51, 12.76, 48.58], [1.24, 13.69, 48.58], [3.67, 15.08, 47.67], [1.08, 11.54, 47.57], [2.24, 13.8, 46.28], [4.46, 12.84, 46.14], [2.06, 11.47, 45.33], [4.65, 14.99, 45.18], [3.45, 12.75, 43.89], [1.24, 13.71, 43.74], [3.64, 15.08, 42.93], [1.05, 11.55, 42.78], [2.25, 13.8, 41.5], [4.46, 12.84, 41.35], [2.06, 11.47, 40.53], [4.65, 14.99, 40.38], [3.45, 12.75, 39.1], [1.24, 13.71, 38.95], [3.64, 15.08, 38.14], [1.05, 11.55, 37.99], [2.25, 13.8, 36.7], [4.46, 12.84, 36.55], [2.06, 11.47, 35.74], [4.65, 14.99, 35.59], [3.45, 12.75, 34.31], [1.24, 13.71, 34.16], [3.65, 15.09, 33.33], [1.05, 11.57, 33.21], [2.24, 13.79, 31.94], [4.42, 12.83, 31.78], [2.0, 11.45, 30.89], [4.66, 14.98, 30.87], [3.38, 12.89, 29.52], [1.03, 13.59, 29.32], [3.81, 15.15, 28.54], [0.94, 11.38, 28.5], [2.15, 9.12, 50.86], [4.56, 8.38, 50.83], [2.07, 6.9, 50.0], [4.57, 10.59, 49.94], [3.51, 8.29, 48.58], [1.24, 9.21, 48.58], [3.67, 10.6, 47.67], [1.08, 7.06, 47.57], [2.24, 9.32, 46.28], [4.46, 8.36, 46.14], [2.06, 6.99, 45.33], [4.65, 10.51, 45.18], [3.45, 8.27, 43.89], [1.24, 9.23, 43.74], [3.64, 10.6, 42.93], [1.05, 7.07, 42.78], [2.25, 9.32, 41.5], [4.46, 8.36, 41.35], [2.06, 6.99, 40.53], [4.65, 10.51, 40.38], [3.45, 8.27, 39.1], [1.24, 9.23, 38.95], [3.64, 10.6, 38.14], [1.05, 7.07, 37.99], [2.25, 9.32, 36.7], [4.46, 8.36, 36.55], [2.06, 6.99, 35.74], [4.65, 10.51, 35.59], [3.45, 8.27, 34.31], [1.24, 9.23, 34.16], [3.63, 10.61, 33.33], [1.05, 7.08, 33.21], [2.19, 9.32, 31.94], [4.4, 8.34, 31.78], [2.01, 6.97, 30.89], [4.56, 10.51, 30.89], [3.4, 8.35, 29.55], [1.1, 9.11, 29.33], [3.37, 10.63, 28.71], [0.92, 6.91, 28.4], [2.15, 4.64, 50.86], [4.56, 3.9, 50.83], [2.07, 2.42, 50.0], [4.57, 6.11, 49.94], [3.51, 3.81, 48.58], [1.24, 4.73, 48.58], [3.67, 6.12, 47.67], [1.08, 2.58, 47.57], [2.24, 4.84, 46.28], [4.46, 3.88, 46.14], [2.06, 2.51, 45.33], [4.65, 6.03, 45.18], [3.45, 3.79, 43.89], [1.24, 4.75, 43.74], [3.64, 6.12, 42.93], [1.05, 2.6, 42.78], [2.25, 4.84, 41.5], [4.46, 3.88, 41.35], [2.06, 2.51, 40.53], [4.65, 6.03, 40.38], [3.45, 3.79, 39.1], [1.24, 4.75, 38.95], [3.64, 6.12, 38.14], [1.05, 2.6, 37.99], [2.25, 4.84, 36.7], [4.46, 3.88, 36.55], [2.06, 2.51, 35.74], [4.65, 6.03, 35.59], [3.45, 3.79, 34.31], [1.24, 4.75, 34.16], [3.64, 6.13, 33.32], [1.08, 2.6, 33.22], [2.22, 4.83, 31.93], [4.44, 3.87, 31.79], [2.09, 2.48, 30.9], [4.59, 6.04, 30.88], [3.51, 3.89, 29.57], [1.25, 4.73, 29.37], [3.36, 6.16, 28.62], [1.13, 2.45, 28.57]], "largest_force_eV_per_A": 0.068}, "notes_on_the_results": {"warnings": ["Alone, the slab of RuSi has states deep in its gap, as a face that isn't fully reconstructed does. Its bare levels, the dipole and the work may therefore be far from a real surface's, and so may the line-up where the crystals hardly bond.", "The joined cell has next to no gap in r²SCAN, so the offsets depend on how the states there are filled.", "The comparison with measurements had no search of the whole zone, and took every spin–orbit shift from r²SCAN, so it doesn't test how the edges of SrMg₂Bi₂ and RuSi are found here."]}, "run_times": ["structure search with the learned potential PET-MAD and D3 (220 atoms): 458 s on 16 vCPUs (AMD EPYC).", "r²SCAN+rVV10 potentials and edges of a bulk crystal in our DFT code, 2 runs (5 to 8 atoms): 5 to 6 s each on 16 vCPUs (AMD EPYC).", "HSE06 band edges of a bulk crystal in our DFT code, 2 runs (5 to 8 atoms): 9 to 10 s each on 16 vCPUs (AMD EPYC).", "r²SCAN+rVV10 relaxation of a slab in our DFT code, 3 runs (60 to 220 atoms): 95 to 3,512 s each on 16 vCPUs (AMD EPYC).", "r²SCAN+rVV10 single point of a slab in our DFT code (220 atoms): 470 s on 60 vCPUs (Intel Xeon).", "r²SCAN+rVV10 single point of a slab in our DFT code, 2 runs (60 to 160 atoms): 58 to 198 s each on 16 vCPUs (AMD EPYC).", "HSE06 band edges of SrMg₂Bi₂, at listed points and over the zone, in our DFT code (5 atoms): 22 s on 16 vCPUs (Intel Xeon).", "HSE06 band edges of SrMg₂Bi₂ over the zone, without and with spin–orbit coupling, each started from r²SCAN, in our DFT code (5 atoms): 219 s on 16 vCPUs (Intel Xeon).", "HSE06 band edges of RuSi, at listed points and over the zone, in our DFT code (8 atoms): 16 s on 16 vCPUs (Intel Xeon).", "HSE06 band edges of RuSi over the zone, without and with spin–orbit coupling, each started from r²SCAN, in our DFT code (8 atoms): 74 s on 16 vCPUs (Intel Xeon)."]}